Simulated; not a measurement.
{"property": "local vibrational modes of a defect", "host": "rock-salt MgO", "formula": "MgO", "defect": "N on a site of O paired with Na on a site of Mg", "symbol": "N_O–Na_Mg", "charge": "+3", "space_group_of_the_host": "Fm-3m", "series": ["Local modes of N on a site of O paired with another defect, in rock-salt MgO", "Local modes of N_O–Na_Mg in rock-salt MgO, by charge", "Local modes of N_O–Na_Mg(+3) across hosts"], "method": "Every value is calculated by DFT, and not measured, in the plane-wave PAW program VASP 6.6.1, and is in the meta-GGA r²SCAN unless it's under another method's name. The cell has 78 sites, on the lattice of r²SCAN in our DFT code, with one mean-value k-point, a cutoff of 500 eV and the PAW files Mg, N_GW_new, Na_pv and O_GW_new. Its charge has a uniform background, and its forces no correction for that. Each run began with a rough one in PBEsol, from neutral atoms, whose mismatch in charge can set off a BRMIX warning there. The form and spin that it starts from were the lowest at this charge in HSE06, in a search of many sites, shapes and spins in our DFT code, on an earlier build, in which this charge is stable for some Fermi levels. That leaves out states whose carrier spreads into the host's bands. Such a search misses a lower form in about 4% of cases. r²SCAN relaxed that start, and moved the light atom (N#1) by ±0.02 Å along three axes. The other force constants began as the perfect supercell's in r²SCAN, with guessed springs for new bonds. Those that a local mode needs were then calculated, by further moves along it, until at least 95% of it lay along calculated moves. That analysis is by our own code. To compare methods, the screened hybrid HSE06 and the GGAs PBEsol and RPBE were each set to relax the defect in that cell, and to move it there along the highest of those modes, up to three (only the highest of a degenerate set), allowing for a small change in their shape. All keep that one lattice. Each method's own would change its values. There is no dispersion term, spin–orbit coupling, temperature or zero-point expansion of the lattice.", "lab_check": "For modes of heavier atoms, r²SCAN passed a check against 45 measured lines in semiconductors, with none in an oxide. It found no mode for one. Its harmonic values of the rest were 2.0% off on average and 9% at worst, and its changes between defects in one host were 8% off, with the right sign in 269 of the 270 that were over 3%. HSE06 was about 2% off, and PBEsol and RPBE 3 to 4% too low. Over both H and heavier atoms, 45 isotope shifts were 4.6% off. Most of the measured lines were read in abstracts, reviews and tables, and no mode in a gap of the host's bands was among them.", "known_error": "In 95 defects in oxides, nitrides and other crystals with wide gaps, a cell of about twice this size changed local modes by 0.5% on average and 2.6% at most, but for one that relaxed otherwise. A 2×2×2 k-mesh changed those of about 120 defects by 0.2% on average and 3% at most. Harder PAW files at 950 eV changed 115 defects' modes by 0.5% on average and 7% at most. Moving every atom changed three defects' by at most 0.2%. A mode near a band's edge can count as local in one cell and not in another, and one can be missed if it's weakly localised, above all in a gap, or if it lies mostly on a displaced neighbour. Under 1,000 cm⁻¹ HSE06's values, which come from its forces, are now and then rough. ", "definitions": "A local mode here lies outside the perfect crystal's phonon bands (over 1% above their top, or in a gap and 2.5% clear of them), and has at least 30% of its kinetic energy on the light atoms and their neighbours. The defect's other atoms may have modes of their own, which are given apart, and only where they were calculated and lie over 2% above the bands. The point group is that of the atoms within about 3 Å of the defect, to 0.05 Å. Modes that it makes degenerate are given as one, at their mean, since the cell's shape and its k-points can split them, and can lower the point group too. Wavenumbers are harmonic unless they're called anharmonic, and are for each element's commonest isotope. Whether a mode shows in infrared absorption or Raman scattering isn't calculated. A light atom's force constants and own wavenumbers are with every other atom held, along its three principal axes, and aren't lines of a spectrum. Its quartiles are those of the wavenumbers among which its kinetic energy along that axis is shared once all atoms move. Inside the host's bands these are rough, since they rest mostly on the perfect crystal's force constants, and are no sharp lines. A small v is a vacancy.", "notes": ["In the search this charge was not stable in r²SCAN, so it may not occur in equilibrium."], "structure_in_r²SCAN": {"shape": "One N lies between the sites, with 2 O at 1.39 to 1.40 Å, 3 Mg at 1.96 to 2.31 Å and 1 Na at 2.26 Å. One Na lies on a 6-fold site of Mg, with 5 O at 2.13 to 2.25 Å and 1 N at 2.26 Å. A 6-fold site of O is empty, 1.72 Å from the N and 2.16 Å from the Na. Those two atoms are 2.26 Å apart.", "point_group": "C1", "atoms_Å": {"N#1": "0.000 0.000 0.000", "O#2": "-1.042 -0.587 -0.708", "O#3": "0.515 1.087 -0.718", "Mg#4": "0.970 -1.250 -1.152", "Mg#5": "0.606 1.447 1.501", "Na#6": "-1.520 -0.872 1.433", "Mg#7": "-1.633 1.421 -0.800", "O#8": "0.658 -0.885 -2.968", "O#9": "0.637 -3.052 -0.743"}, "largest_force_left_eV/Å": 0.006}, "electrons_in_r²SCAN": {"net_spin_μB": 1, "moments_in_the_atoms'_spheres_μB": {"N#1": 0.46, "O#2": 0.12, "O#3": 0.11}, "least_gap_within_one_spin_at_the_k_point_eV": 1.62, "energies_of_other_net_spins_above_it_unrelaxed_eV": {"3 μB": 4.4}}, "top_of_the_host's_phonon_bands_in_r²SCAN": "703 cm⁻¹, from the force constants of a perfect cell of 160 sites. Those lack the long-range field of the longest longitudinal optical waves, which may lie higher, or in a gap. Without that field a gap among the optical bands can also close, and a mode in it then isn't listed.", "local_modes": [{"r²SCAN_wavenumber_cm⁻¹": 988, "degeneracy": 1, "lies": "41% above the host's phonon bands", "shares_of_its_kinetic_energy": {"N#1": 0.58, "O#2": 0.22, "O#3": 0.18}, "moves_for_a_longest_of_1": {"N#1": "0.42 -0.30 0.86", "O#2": "-0.39 -0.09 -0.41", "O#3": "0.05 0.36 -0.37", "Mg#4": "0.05 -0.04 0.02", "Mg#7": "-0.05 0.05 0.02"}, "changes_of_bonds_with_those_moves": {"N#1–O#2": 1.16, "N#1–O#3": 1.01, "N#1–Mg#4": 0.15, "N#1–Mg#5": -0.55, "N#1–Na#6": -0.39, "N#1–Mg#7": 0.84}, "direction_of_N#1's_move": "25° from a ⟨111⟩ direction", "isotopes_in_r²SCAN": [{"change": "¹⁵N in place of ¹⁴N at N#1", "wavenumber_cm⁻¹": 969, "shift_cm⁻¹": -19.1}], "by_method_cm⁻¹": {"r²SCAN": 988, "HSE06": 1100, "PBEsol": 976, "RPBE": 937, "r²SCAN on a shifted 2×2×2 k-mesh": 990}, "methods'_range_as_%_of_their_mean": 16.4}, {"r²SCAN_wavenumber_cm⁻¹": 848, "degeneracy": 1, "lies": "21% above the host's phonon bands", "motion": "N#1 moves to and fro between O#2 and O#3, lengthening one distance as it shortens the other: an asymmetric stretch.", "shares_of_its_kinetic_energy": {"N#1": 0.52, "O#3": 0.2, "O#2": 0.15, "Mg#4": 0.02}, "moves_for_a_longest_of_1": {"N#1": "-0.59 -0.81 -0.01", "O#2": "0.39 0.22 0.22", "O#3": "0.20 0.44 -0.31", "Mg#4": "-0.14 -0.04 0.05", "Mg#5": "0.00 0.02 0.13", "Na#6": "0.04 0.02 -0.07", "Mg#7": "-0.08 -0.10 0.00", "O#8": "0.05 0.04 -0.02", "O#9": "0.05 0.00 0.00"}, "changes_of_bonds_with_those_moves": {"N#1–O#2": -1.29, "N#1–O#3": 1.42, "N#1–Mg#4": -0.3, "N#1–Mg#5": 0.81, "N#1–Na#6": -0.78}, "direction_of_N#1's_move": "9° from a ⟨110⟩ direction", "isotopes_in_r²SCAN": [{"change": "¹⁵N in place of ¹⁴N at N#1", "wavenumber_cm⁻¹": 834, "shift_cm⁻¹": -14.5}], "by_method_cm⁻¹": {"r²SCAN": 848, "HSE06": 974, "PBEsol": 847, "RPBE": 803, "r²SCAN on a shifted 2×2×2 k-mesh": 851}, "methods'_range_as_%_of_their_mean": 19.7}, {"r²SCAN_wavenumber_cm⁻¹": 732, "degeneracy": 1, "lies": "4% above the host's phonon bands, but so near them that the longest longitudinal optical waves, which the cell lacks, may reach it", "motion": "It mainly stretches Mg#4–N#1.", "shares_of_its_kinetic_energy": {"Mg#4": 0.27, "O#9": 0.24, "N#1": 0.21, "O#8": 0.08}, "moves_for_a_longest_of_1": {"N#1": "-0.63 0.57 0.51", "O#2": "0.14 0.09 0.01", "O#3": "-0.04 -0.10 -0.01", "Mg#4": "0.14 -0.75 -0.40", "Mg#5": "-0.02 0.06 0.03", "Mg#7": "-0.02 0.08 0.01", "O#8": "0.05 -0.01 0.58", "O#9": "0.14 0.97 -0.20"}, "changes_of_bonds_with_those_moves": {"N#1–O#2": -0.12, "N#1–Mg#4": 1.76, "N#1–Mg#5": -0.51, "N#1–Na#6": -0.53, "N#1–Mg#7": -0.56}, "direction_of_N#1's_move": "5° from a ⟨111⟩ direction", "isotopes_in_r²SCAN": [{"change": "¹⁵N in place of ¹⁴N at N#1", "wavenumber_cm⁻¹": 728, "shift_cm⁻¹": -4.3}], "by_method_cm⁻¹": {"r²SCAN": 732, "HSE06": 734, "PBEsol": 716, "RPBE": 725, "r²SCAN on a shifted 2×2×2 k-mesh": 733}, "methods'_range_as_%_of_their_mean": 2.6}], "light_atoms_in_r²SCAN": [{"atom": "N#1", "neighbours_Å": {"O#2": 1.39, "O#3": 1.401, "Mg#4": 1.957, "Mg#5": 2.171, "Na#6": 2.264, "Mg#7": 2.307}, "principal_axes": [{"axis": "0.42 -0.28 0.86", "force_constant_eV/Å²": 31.7, "own_wavenumber_cm⁻¹": 784, "quartiles_cm⁻¹": [280, 990, 990]}, {"axis": "0.48 0.88 0.05", "force_constant_eV/Å²": 21.3, "own_wavenumber_cm⁻¹": 644, "quartiles_cm⁻¹": [160, 850, 850]}, {"axis": "0.77 -0.39 -0.50", "force_constant_eV/Å²": 16.9, "own_wavenumber_cm⁻¹": 573, "quartiles_cm⁻¹": [340, 640, 700]}]}], "bonds_by_method_Å": {"mean from N#1 to O#2 and O#3": {"r²SCAN": 1.396, "HSE06": 1.362, "PBEsol": 1.397, "RPBE": 1.417, "r²SCAN on a shifted 2×2×2 k-mesh": 1.396}}, "host_crystal": {"primitive_cell_Å": ["2.1019 -2.1019 0.0000", "-2.1019 0.0000 -2.1019", "2.1019 2.1019 0.0000"], "supercell_matrices": {"78 sites": [[-1, 3, 1], [1, 3, 4], [4, 3, 2]]}}, "run_times": ["r²SCAN relaxation, force constants and local modes, in VASP, in the small cell (78 atoms): 4,539 s on 16 vCPUs (AMD EPYC).", "HSE06 relaxation and displacements, in VASP, in the small cell (78 atoms): 3,214 s on 32 vCPUs (AMD EPYC).", "PBEsol relaxation and displacements, in VASP, in the small cell (78 atoms): 469 s on 16 vCPUs (AMD EPYC).", "RPBE relaxation and displacements, in VASP, in the small cell (78 atoms): 495 s on 16 vCPUs (Intel Xeon).", "r²SCAN relaxation and displacements, in VASP, in the small cell, on a 2×2×2 k-mesh (78 atoms): 1,797 s on 32 vCPUs (Intel Xeon).", "r²SCAN single point at another spin, in VASP, in the small cell (78 atoms): 142 s on 16 vCPUs (AMD EPYC)."]}